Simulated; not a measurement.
{"formula": "Ca2ZnSb2", "space_group": "Ibam", "property": "Bader charges", "method": {"name": "r²SCAN+rVV10, with Bader's analysis of the density", "program": "our DFT code", "known_error": "In our tests on over 100 crystals, our DFT code's and VASP's mean charges of an element differed by 0.01 e in the median, and by about 0.3 e at most, in perchlorates, where our DFT code's match a calculation with all the electrons."}, "notes": ["A Bader charge is not an oxidation state: in a salt it's usually smaller, and in an alloy it also counts how the atoms share the space.", "Our own script averages the atoms' charges, and gives any maximum of the density on a bond between two like atoms of a non-metal or metalloid to those atoms.", "Electrons between the atoms, as in an electride, count as an atom's unless the density has a maximum there.", "The values leave out spin–orbit coupling."], "caution": "The crystal's structure or ground state is in some doubt; see the notes after the results.", "values": {"mean_charges_e": {"Ca": 1.42, "Zn": 0.1, "Sb": -1.47}, "mean_basin_volumes_Å3": {"Ca": 15.3, "Zn": 16.4, "Sb": 46.3}}, "structure": {"cell": {"a": 6.627, "b": 12.993, "c": 6.485}, "sites": [["Ca", "8j", 0.2046, 0.3644, 0], ["Zn", "4a", 0, 0, 0.25], ["Sb", "8j", 0.2257, 0.1208, 0]], "relaxed_in": "r²SCAN+rVV10", "starting_structure": "a guess, made by putting other elements into another crystal's structure, and relaxing or resizing it with learned potentials"}, "ground_state": {"method": "r²SCAN+rVV10", "program": "our DFT code", "energy_above_hull_meV_per_atom": 13, "magnetic_order": "none"}, "notes_on_the_results": {"notes": ["The remaining notes are on the crystal's structure and ground state.", "The crystal lies 13 meV per atom above another structure of this formula, one built by analogy with a form of Ca₂CdSb₂, in space group Pnma.", "The ground state's bands, in r²SCAN+rVV10, touch or overlap only slightly, and that functional can close a real gap."]}, "run_times": {"this_property": ["Our DFT code, r²SCAN+rVV10 single point with Bader charges (10 atoms, 320 k-points): 15 s on 16 vCPUs (AMD EPYC)."]}}